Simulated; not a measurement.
{"series": "Mn at the Σ9 (221)[1-10] symmetric tilt boundary of fcc metals", "what_changes": "the host", "about": "These values are gathered from the members' own records, and the series may have further members that aren't given here. A pair of members is compared in the methods that have both. The methods disagree on it if two put it in opposite orders, each by more than any stated margin, and it's otherwise too close to tell if one is within that margin. Signs are counted likewise. A percentage is null where the mean size is within the margin. Agreement between methods doesn't show that they're right.", "quantities": [{"quantity": "segregation energy, in eV: the guest's lowest form at the boundary less its lowest in the bulk, so negative where it's bound", "methods_and_checks": ["r²SCAN relaxations, from a learned potential's search, with the other methods as single points on those structures, scaled to their own lattices. They're at 0 K, with one guest in a small periodic cell. In our tests on 14 cases in metals, twice the area moved the lowest segregation energy by 0.04 eV on average (6% of the mean size, and at most 0.20 eV), and the change in the work of separation by 0.05 eV on average (5% of the mean size, and at most 0.39 eV). Harder searches on other potentials found a form over 0.05 eV lower, in the bulk or at the boundary, in none of 40 random cases, and on the faces in 1 of 40. This sort missed its lab check, of segregation energies in metals. Differences between guests' enthalpies in one metal were off by 0.43 eV, or 139% of their measured size. The median of three of our higher-energy boundaries stood for a polycrystal. Ours is the lowest site's energy at 0 K, while a measurement is made hot, and averages over many sites."], "members": [{"member": "Cu", "r²SCAN": -0.11, "PBEsol": -0.04, "RPBE": -0.04}, {"member": "Rh", "r²SCAN": -0.12, "PBEsol": -0.06, "RPBE": -0.08}, {"member": "Ir", "r²SCAN": -0.15, "PBEsol": -0.07, "RPBE": -0.1}], "agreement": {"margin": 0.05, "PBEsol against r²SCAN": {"on_each_member's_sign": {"agree": 2, "disagree": 0, "too_close_to_tell": 1}, "on_each_pair's_order": {"agree": 0, "disagree": 0, "too_close_to_tell": 3}, "mean_difference": 0.07, "mean_absolute_difference_as_percent_of_the_mean_size": 55.3, "mean_absolute_difference_in_changes_between_members_as_percent_of_their_mean_size": null}, "RPBE against r²SCAN": {"on_each_member's_sign": {"agree": 2, "disagree": 0, "too_close_to_tell": 1}, "on_each_pair's_order": {"agree": 0, "disagree": 0, "too_close_to_tell": 3}, "mean_difference": 0.0533, "mean_absolute_difference_as_percent_of_the_mean_size": 42.1, "mean_absolute_difference_in_changes_between_members_as_percent_of_their_mean_size": null}}}, {"quantity": "change in the ideal work of separation, in eV for each guest, when the boundary is parted into two free faces, with the guest in its lowest form on or just under either face", "methods_and_checks": ["r²SCAN relaxations, from a learned potential's search, with the other methods as single points on those structures, scaled to their own lattices. They're at 0 K, with one guest in a small periodic cell. In our tests on 14 cases in metals, twice the area moved the lowest segregation energy by 0.04 eV on average (6% of the mean size, and at most 0.20 eV), and the change in the work of separation by 0.05 eV on average (5% of the mean size, and at most 0.39 eV). Harder searches on other potentials found a form over 0.05 eV lower, in the bulk or at the boundary, in none of 40 random cases, and on the faces in 1 of 40. This sort passed its lab check, of the sign of a guest's effect on cohesion in metals. Most of those measurements are loose, and the size of the change is unchecked."], "members": [{"member": "Cu", "r²SCAN": -0.05, "PBEsol": 0.08, "RPBE": 0.08}, {"member": "Rh", "note": "In r²SCAN, on the faces, the cell without the guest is magnetic, which may be an artefact.", "r²SCAN": -0.32, "PBEsol": -0.1, "RPBE": -0.1}, {"member": "Ir", "r²SCAN": -0.44}]}]}